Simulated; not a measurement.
{"reaction": "B(CH3)3 + Cl → B(CH2)(CH3)2 + HCl", "what": "Abstraction in the gas: Cl takes H from C.", "about": "One reaction of two uncharged molecules in the gas. The first is a precursor for atomic layer or chemical vapour deposition, a fragment of one or the product of its earlier exchanges, and the other a co-reactant, etchant, by-product or radical that it may meet. Such reactions run where doses overlap, and are only analogues of those on a surface. The reaction was listed by rule, so the same pair may react faster in another way, and its molecules may never have been made. Each is taken as a monomer, though some, such as BH3 and many of Al's, dimerise. Formulas show which atoms are joined, and no multiple bonds.", "method": {"program": "PySCF 2.15.1, in Gaussian basis sets with density fitting. Elements beyond Kr have scalar-relativistic core potentials, and lighter ones no relativity.", "search": "The learned potential OrbMol-v2 searched each molecule's shapes, conformers and spins. It sought the path from random guesses with the bonds half made, and by drawing the free molecules together, and followed each saddle down on both sides. Isomers of one complex are taken to interconvert freely.", "structures": "The lowest few forms of each molecule and the lowest path's saddles were relaxed in ωB97X-D3(BJ), in def2-TZVP with def2-SVP on C and H. So were that path's intermediates, and the reactants' complex and the deepest one where the potential binds them by over 34 kJ/mol, in one whole spin. That functional also gave the harmonic vibrations (by finite differences), the dipoles, the Mayer bond orders and the Hirshfeld charges, whose free atoms are spherical, spin-restricted Hartree–Fock ones.", "energies": "Single points on those structures in def2-TZVPD, with no counterpoise correction. ωB97M-V is the main method, and each molecule has the spin that is lowest in it. Open shells are unrestricted, and so is a singlet saddle, pair's complex or molecule with a partly filled d shell, where ωB97X-D3(BJ) finds that lower. Those states were tested for stability only in that functional, from which the others start. The d⁰ molecules of Cr, Ru and Os were tested too, unless a doubt says otherwise, but are taken as open shells only where all four functionals prefer that by 8 kJ/mol or more, since exact exchange favours it. Other singlet molecules are restricted and untested. r²SCAN has no exact exchange, and usually puts barriers too low. Spin–orbit coupling is left out, but for the levels of free O, OH and halogen atoms, which are from separate first-order PBE0 runs in our DFT code.", "CCSD(T)": "On restricted Hartree–Fock orbitals with a frozen core, in def2-TZVPP, plus MP2's change on going to def2-QZVPP. It isn't extrapolated to a complete basis. Transition metals' outer s and p shells, and the d shells of Ga to Br and In to I, are correlated in these valence bases with no counterpoise correction, which overbinds their saddles and complexes (by up to 26 kJ/mol, or 39%, in a few tests in MP2).", "thermal_terms": "Ideal gases at 1 bar, of rigid rotors with unscaled harmonic vibrations, each in one conformer. The entropy of modes under about 100 cm⁻¹ is damped by Grimme's formula. All the methods share these terms.", "rates": "Transition-state theory from the free reactants over each saddle, with Eckart's tunnelling. That is in series with their meeting, as hard spheres 5 Å across, and with the products' parting, by detailed balance with such a meeting (or for a single product, with its falling apart at kT/h). They're forward rates, in the limit of high pressure, with any complex in a steady state. An error of 10 kJ/mol changes one eightfold at 300 °C. The shared entropies' error can be tenfold too, and isn't in the spread."}, "known_errors": ["Against measurements on small molecules, ωB97M-V missed three of our five marks. Its reaction enthalpies are off by 7 kJ/mol on average (8%) in 27 cases with no transition metal, which passed, and by 20 (24%) in 14 with one, which missed. Its 16 rates of abstraction are off threefold on average, which passed. Its 12 other rates are off twentyfold, and their changes between like cases by 106%, which missed. The worst are its only two of transition metals: Ti(NMe2)4 with NH3 is ten million times too slow, for no known reason, and Fe(CO)4 with H2, which changes spin, 20,000 times too fast. Its 20 activation energies are off by 7 kJ/mol (42%), which missed. In that order CCSD(T), which lacks that Ti case, is off by 6%, 16%, elevenfold, eightfold and 21%. Four more cases have no calculated rate. Nearly all the rates are of silanes and germanes, and none is of Mo, W, Ru, Rh or Ir, nor of an exchange between centres, a silylation, an addition to an oxo or a transfer of O.", "In 47 random cases with a rate, most of them small, a separate search from other random starts gave one over ten times higher in 1 (2%), by 300,000 times, and over ten times lower in 2.", "DFT refines only the potential's lowest saddle for a stage, unless that fails. "], "molecules": {"B(CH3)3": {"spin": "singlet", "reacting_bonds": ["C–H 1.11 Å, order 0.91"], "charges_e": ["C -0.22"], "dipole_D": 0.02, "symmetry_number": 6}, "Cl": {"spin": "doublet", "dipole_D": 0.0, "symmetry_number": 1}, "B(CH2)(CH3)2": {"spin": "doublet", "dipole_D": 0.38, "symmetry_number": 2}, "HCl": {"spin": "singlet", "reacting_bonds": ["Cl–H 1.28 Å, order 0.99"], "charges_e": ["Cl -0.13"], "dipole_D": 1.26, "symmetry_number": 1}}, "reaction_enthalpy_at_298_K_kJ_mol": {"ωB97M-V": -30.5, "PW6B95-D3(BJ)": -30.1, "PBE0-D3(BJ)": -33.3, "r²SCAN-D4": -42.0, "CCSD(T)": -27.2, "range": "14.8 kJ/mol, 45% of their mean size", "signs": "agree"}, "of_which_zero_point_kJ_mol": -14.3, "reaction_entropy_at_298_K_J_mol_K": 29.6, "ωB97M-V_reaction_free_energy_at_1_bar_kJ_mol": {"100 °C": -42.0, "200 °C": -45.7, "300 °C": -49.6, "400 °C": -53.5}, "paths": [{"whole_spin": "doublet", "tries": 312, "path": "The lowest found. A lower one may exist.", "stages": [{"saddle_between": "the reactants' complex and the products' complex, by descents in DFT", "imaginary_mode_cm-1": "814i", "enthalpy_over_the_free_reactants_at_298_K_kJ_mol": {"ωB97M-V": -17.9, "PW6B95-D3(BJ)": -28.7, "PBE0-D3(BJ)": -38.2, "r²SCAN-D4": -50.4, "CCSD(T)": -12.2, "range": "38.2 kJ/mol, 130% of their mean size", "signs": "agree"}, "of_which_zero_point_kJ_mol": -16.3, "entropy_at_298_K_J_mol_K": -107.4, "parting": ["C–H 1.31 Å, order 0.50"], "forming": ["Cl–H 1.53 Å, order 0.50"], "other_bonds_between_the_two": ["C–Cl 2.84 Å, order 0.14"], "charge_on_the_first_reactants_atoms_e": 0.17, "spin_on_them": 0.56, "structure_Å": "C 0.00 0.00 0.00; H 0.13 0.11 1.10; H -0.49 -0.97 -0.16; H -0.67 0.81 -0.31; B 1.44 0.11 -0.61; C 2.05 1.47 -1.09; H 1.82 1.56 -2.17; H 1.60 2.35 -0.60; H 3.15 1.53 -1.00; C 2.34 -1.19 -0.69; H 1.89 -2.19 -0.58; H 2.84 -0.99 0.49; H 3.24 -1.20 -1.31; Cl 3.48 -0.82 1.87"}]}], "rates": {"°C": [100, 200, 300, 400], "log10_rate_constant_cm3_per_molecule_and_s": {"ωB97M-V": [-9.7, -10.0, -10.1, -10.2], "PW6B95-D3(BJ)": [-9.3, -9.4, -9.5, -9.6], "PBE0-D3(BJ)": [-9.3, -9.3, -9.3, -9.3], "r²SCAN-D4": [-9.3, -9.3, -9.2, -9.2], "CCSD(T)": [-10.4, -10.5, -10.6, -10.6], "range": [1.1, 1.2, 1.4, 1.4]}, "ωB97M-V_log10_chance_per_collision": [-0.4, -0.7, -0.9, -1.0], "ωB97M-V_limited_at_300_°C_by": "a saddle", "ωB97M-V_tunnelling_factor_at_the_highest_saddle": [1.0, 1.0, 1.0, 1.0]}, "doubts": ["Some of these results are doubtful; see the notes after them."], "notes_on_the_results": {"doubts": ["DFT didn't confirm the potential's lowest saddle for a stage of the doublet path, so the one given is from its next, which was up to 39 kJ/mol higher.", "Its highest saddle lies below the free reactants in electronic energy, where transition-state theory overstates the rate. No barrier was sought on the way into the complex before it."]}, "run_times": ["search over shapes, conformers and spins, with the learned potential OrbMol-v2, 3 runs (2 to 13 atoms): 10 to 24 s each on 4 vCPUs (AMD EPYC, Intel Xeon).", "ωB97X-D3(BJ) relaxations and vibrations, and single points in four functionals, in PySCF, 4 runs (1 to 13 atoms): 4 to 278 s each on 4 vCPUs (AMD EPYC, Intel Xeon).", "search for a reaction's path, with the learned potential OrbMol-v2, 2 runs (14 atoms): 325 to 532 s each on 16 vCPUs (AMD EPYC).", "ωB97X-D3(BJ) saddle search and vibrations, and single points in four functionals, in PySCF (14 atoms): 3,191 s on 8 vCPUs (AMD EPYC).", "ωB97X-D3(BJ) relaxation of a complex, in PySCF (14 atoms): 214 s on 8 vCPUs (Intel Xeon).", "CCSD(T) in a triple-zeta basis, and MP2 in that and a quadruple-zeta one, in PySCF (14 atoms): 5,448 s on 16 vCPUs (AMD EPYC).", "CCSD(T) in a triple-zeta basis, and MP2 in that and a quadruple-zeta one, in PySCF, 2 runs (12 to 13 atoms): 343 to 561 s each on 8 vCPUs (AMD EPYC).", "CCSD(T) in a triple-zeta basis, and MP2 in that and a quadruple-zeta one, in PySCF, 2 runs (1 to 2 atoms): 4 s each on 4 vCPUs (AMD EPYC)."]}